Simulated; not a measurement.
{"material": "P2₁3 PtAl(100) on I-43d Sc₄C₃(100)", "family": "metals on semiconductors and insulators", "design": {"substrate": "Sc4C3", "film": "PtAl", "fit": 1}, "method": "One abrupt interface between two stoichiometric slabs in vacuum, at 0 K, with the film strained to the substrate. Indices are on the axes of each space group's standard setting. Each crystal was relaxed beforehand in r²SCAN+rVV10 in VASP. The learned potential PET-MAD ranked its faces and endings, and with D3 chose the arrangement, and but for magnetic metals and some other magnets set the film's thinning and inner displacements and each slab's far face, which DFT holds as they are. r²SCAN+rVV10 in our DFT code (PAW, 480 eV, dipole correction) relaxed up to 6 Å on each side of the interface, and the same atoms of each slab alone, for up to three pairs of endings. The values are those of the pair with the highest work of separation less the cost of its two cuts, which is the potential's less what the bare slabs gain in DFT. That pair's bare substrate is then looked up in a table, made once beforehand, of the slabs that this library's calculations relaxed for the same cut of that face. The lowest in the same cell and on the same k-mesh is taken, unless one on another mesh, or in a smaller cell that tiles this one, is clearly lower. Any with more paired anions is passed over. The table's slab is run as it stands, in this cell and on this k-mesh, and here it's 0.25 J/m² lower than the search's own. So the work of separation, the substrate's bare levels and the dipole are that slab's. The bare film is the search's own, and may not be its lowest. The field that carries the joined cell's band edges to the interface is still fitted with the search's own slab. Band edges are those of the unstrained bulk crystals in HSE06, plus any spin–orbit shift, lined up by the atoms' potentials in each slab's middle, and followed to the interface along any field there.", "check_against_measurements": {"summary": "The barriers were compared with published measurements on 249 pairs, whatever face was measured and with a pair's two barriers related by its measured gap, and were 0.45 eV off for electrons and 0.53 for holes (root mean square), with the largest misses on wide gaps. Their differences between two substrates under one metal beat predicting none, though for electrons only narrowly without the gaps of over 5 eV, but those between two metals on one substrate didn't: they were 0.44 eV off against 0.38, though 70% of those measured at 0.2 eV or more had the right sign. The works were compared with those of 62 pairs, mostly from liquid drops on ceramics or glass and then raised by 28% (the median by which the solid metals' calculated surface energies exceed their liquids' measured surface tensions), and were 0.76 J/m² too high on average, most of all on nitrides, SiC and diamond, and their differences were worse than predicting none (1.04 against 0.54 J/m²). The dipole is unchecked. Where two metals' barriers were calculated to differ by 0.65 eV or more, the measured difference was typically a third of that, so a ranking of metals is the calculation's, and may not hold in real contacts. The 25 electron barriers that were calculated at 0.6 eV or less, with 1.5 eV or more for holes, were 0.5 eV too low on average. About a fifth of the library was added after this comparison: most of its magnets, ordered alloys and semimetals, every crystal of over 24 atoms, and those with Pr, Nd or a noble gas. Eleven electron barriers with those metals, seven of them Cr's, were then 0.77 eV off, or 0.43 without Cr on BN, which was 2.2 eV too low. Three more were stopped unfinished.", "properties": {"electron barrier": {"bar": "missed, with an error in a change of substrate of 0.63 eV, against a bar of 0.40 and 1.31 for predicting no change", "least_change_taken_as_resolved": "0.65 eV"}, "hole barrier": {"bar": "missed, with an error in a change of substrate of 0.80 eV, against a bar of 0.40 and 1.71 for predicting no change", "least_change_taken_as_resolved": "0.8 eV"}}, "failed": {"a barrier's change between two metals on one substrate": "an error of 0.44 eV, against a bar of 0.40 and 0.38 for predicting no change", "work of separation": "an error in a change of 1.04 J/m², against a bar of 0.45 and 0.54 for predicting no change"}}, "known_limit": "Against measurements of liquid metals on crystals with a gap, this method's works of separation did worse than predicting no change. They are those of ideal, clean faces, and can be many times the measured ones, above all on diamond, SiC and nitrides.", "warnings": ["Nothing tests how far the two crystals would react in time, or whether this interface could be grown. Other faces, endings or oxygen contents can give very different values."], "caution": "Some of these results are doubtful; see the notes after them.", "substrate": {"formula": "Sc4C3", "space_group": "I-43d", "lattice_lengths_A": [7.194, 7.194, 7.194], "face": "(100)", "cells_in_the_ending": 1, "outer_planes_before_relaxing": "C, Sc₂ at 0.4 Å, C at 0.9 Å, Sc₂ at 1.4 Å (the cut goes through a plane of C₂, and leaves it partly filled, with C)", "on_the_relaxed_bare_face": "each element's outermost atom lies at a depth of 0.0 Å for Sc and 0.9 Å for C", "hse06_gap_eV": 0.97, "r2scan_rvv10_gap_without_spin_orbit_coupling_eV": 0.53, "spin_orbit_coupling_included": false, "bare_ionisation_energy_eV": 3.13, "bare_electron_affinity_eV": 2.16}, "film": {"formula": "PtAl", "space_group": "P2_13", "lattice_lengths_A": [4.869, 4.869, 4.869], "face": "(100)", "cells_in_the_ending": 1, "outer_planes_before_relaxing": "PtAl, PtAl at 0.9 Å, PtAl at 2.4 Å", "on_the_relaxed_bare_face": "each element's outermost atom lies at a depth of 0.0 Å for Al and 0.0 Å for Pt", "note": "The lattice lengths are the unstrained crystal's, and the bare levels the strained film's.", "bare_work_function_eV": 4.66}, "fit": "2 cells of PtAl(100) on 1 of Sc₄C₃(100), with [01-1] along [001], in 51.8 Å² and 131 atoms; the film is strained by +4.5% and +4.5% in the plane and −3.6% along its normal", "values": {"electron_barrier_eV": 0.61, "hole_barrier_eV": 0.35, "work_of_separation_J_per_m2": null, "shortest_distance_across_A": 2.04, "interface_dipole_eV": 1.89}, "standard_errors": {}, "definitions": {"electron_barrier_eV": "The substrate's conduction edge less the Fermi level.", "hole_barrier_eV": "The Fermi level less the substrate's valence edge.", "work_of_separation_J_per_m2": "The energy to part the interface into two relaxed slabs, with the film still strained.", "shortest_distance_across_A": "The shortest distance between an atom of the substrate and one of the film.", "interface_dipole_eV": "How far joining raises the film's levels against the substrate's, from where a common vacuum level puts them."}, "search": ["Sc₄C₃ ends, before relaxing and in one cell of its face, in C, Sc₂ at 0.4 Å, C at 0.9 Å, Sc₂ at 1.4 Å (the cut goes through a plane of C₂, and leaves it partly filled, with C)", "PtAl ends, before relaxing and in one cell of its face, in PtAl, PtAl at 0.9 Å, PtAl at 2.4 Å", "PtAl is chiral, and the search may have laid it in either hand"], "other_endings": [], "bonding": "shortest distance across 2.04 Å (Al–C, the film's atom first); contacts within 1.17 times their covalent radii and 0.7 Å of both atoms' shortest: Al–C 5.8 per nm² at 2.04–2.09 Å, Pt–C 3.9 per nm² at 2.16–2.21 Å, Pt–Sc 13.5 per nm² at 2.63–3.23 Å, Al–Sc 3.9 per nm² at 2.73–3.22 Å", "structure": {"cell_A": [[7.194, 0.0, 0.0], [0.0, 7.194, 0.0], [0.0, 0.0, 48.0]], "symbols": "C Sc Sc C Sc Sc C C Sc Sc C Sc Sc C C Sc Sc C Sc Sc C C Sc Sc C Sc Sc C C Sc Sc C Sc Sc C C Sc Sc C Sc Sc C C Sc Sc C Sc Sc C C Sc Sc C Sc Sc C C Sc Sc C Sc Sc C C Sc Sc C Sc Sc C C Sc Sc C Sc Sc C C Sc Sc C Sc Sc C C Sc Sc C Sc Sc C Pt Al Al Pt Pt Al Al Pt Pt Al Al Pt Pt Al Al Pt Pt Al Al Pt Pt Al Al Pt Pt Al Al Pt Pt Al Al Pt Pt Al Al Pt Pt Al Al Pt", "substrate_atoms": 91, "positions_from_the_learned_potential_A": [[6.37, 4.83, 7.42], [4.6, 5.8, 6.88], [6.26, 2.55, 7.35], [5.19, 0.57, 7.76], [3.02, 0.51, 8.38], [0.07, 6.89, 8.03], [2.95, 5.46, 8.55], [0.98, 1.9, 8.38], [3.4, 3.33, 8.98], [0.57, 4.15, 9.01], [5.49, 3.53, 9.76], [5.12, 5.69, 9.89], [5.67, 1.4, 10.06], [3.5, 1.03, 10.43], [0.06, 6.43, 10.26], [1.33, 1.52, 10.67], [2.22, 5.86, 10.74], [1.81, 3.69, 11.14], [6.8, 3.94, 11.8], [3.95, 3.26, 11.81], [6.37, 1.78, 12.21], [4.54, 5.43, 12.13], [6.83, 6.83, 12.51], [3.96, 0.36, 12.51], [1.8, 0.0, 13.05], [1.44, 2.16, 13.59], [2.16, 5.03, 13.59], [0.0, 4.5, 13.95], [3.6, 2.7, 13.95], [5.03, 5.03, 14.31], [5.76, 2.16, 14.31], [5.4, 0.0, 14.85], [3.24, 0.36, 15.39], [0.36, 6.83, 15.39], [2.7, 5.4, 15.75], [0.9, 1.8, 15.75], [3.24, 3.24, 16.11], [0.36, 3.96, 16.11], [5.4, 3.6, 16.65], [5.03, 5.76, 17.19], [5.76, 1.44, 17.19], [3.6, 0.9, 17.55], [0.0, 6.29, 17.55], [1.44, 1.44, 17.91], [2.16, 5.76, 17.91], [1.8, 3.6, 18.45], [6.83, 3.96, 18.99], [3.96, 3.24, 18.99], [6.29, 1.8, 19.35], [4.5, 5.4, 19.35], [6.83, 6.83, 19.71], [3.96, 0.36, 19.71], [1.8, 0.0, 20.25], [1.44, 2.16, 20.78], [2.16, 5.03, 20.78], [0.0, 4.5, 21.15], [3.6, 2.7, 21.15], [5.03, 5.03, 21.51], [5.76, 2.16, 21.51], [5.4, 0.0, 22.04], [3.24, 0.36, 22.58], [0.36, 6.83, 22.58], [2.7, 5.4, 22.94], [0.9, 1.8, 22.94], [3.24, 3.24, 23.3], [0.36, 3.96, 23.3], [5.4, 3.6, 23.84], [5.03, 5.76, 24.38], [5.76, 1.44, 24.38], [3.59, 0.89, 24.74], [0.0, 6.31, 24.73], [1.45, 1.45, 25.06], [2.15, 5.75, 25.07], [1.79, 3.61, 25.71], [6.78, 3.97, 26.2], [3.96, 3.21, 26.21], [6.27, 1.8, 26.56], [4.53, 5.36, 26.54], [6.81, 6.87, 26.85], [3.99, 0.3, 26.84], [1.82, 7.15, 27.51], [1.34, 2.21, 27.88], [2.16, 4.97, 27.91], [7.17, 4.37, 28.36], [3.53, 2.83, 28.4], [5.02, 5.03, 28.74], [5.78, 2.15, 28.85], [5.37, 7.19, 29.01], [3.17, 0.62, 29.5], [0.39, 6.71, 29.55], [0.88, 1.66, 29.94], [0.03, 5.64, 41.06], [4.91, 4.53, 41.12], [5.45, 0.23, 40.5], [6.58, 2.64, 40.41], [0.5, 0.23, 38.83], [6.55, 4.85, 38.86], [2.29, 5.58, 38.07], [4.81, 6.73, 38.04], [0.11, 5.6, 36.56], [4.84, 4.52, 36.55], [5.51, 0.23, 35.71], [6.64, 2.69, 35.72], [0.51, 0.31, 34.2], [6.55, 4.88, 34.27], [2.26, 5.57, 33.41], [4.68, 6.57, 33.42], [0.05, 5.78, 32.03], [5.03, 4.28, 31.83], [5.26, 7.08, 31.07], [0.35, 3.72, 30.38], [3.63, 2.04, 41.06], [1.31, 0.93, 41.12], [1.85, 3.83, 40.5], [2.98, 6.24, 40.41], [4.09, 3.83, 38.83], [2.96, 1.25, 38.86], [5.89, 1.98, 38.07], [1.22, 3.13, 38.04], [3.7, 2.0, 36.56], [1.24, 0.92, 36.55], [1.91, 3.82, 35.68], [2.98, 6.3, 35.72], [4.13, 3.78, 34.23], [2.95, 1.34, 34.22], [6.02, 2.0, 33.37], [1.16, 3.2, 33.22], [3.95, 1.86, 31.97], [1.32, 1.04, 31.82], [2.81, 3.24, 30.26], [2.89, 5.65, 30.95]], "relaxed_positions_A": [[6.37, 4.83, 7.42], [4.6, 5.8, 6.88], [6.26, 2.55, 7.35], [5.19, 0.57, 7.76], [3.02, 0.51, 8.38], [0.07, 6.89, 8.03], [2.95, 5.46, 8.55], [0.98, 1.9, 8.38], [3.4, 3.33, 8.98], [0.57, 4.15, 9.01], [5.49, 3.53, 9.76], [5.12, 5.69, 9.89], [5.67, 1.4, 10.06], [3.5, 1.03, 10.43], [0.06, 6.43, 10.26], [1.33, 1.52, 10.67], [2.22, 5.86, 10.74], [1.81, 3.69, 11.14], [6.8, 3.94, 11.8], [3.95, 3.26, 11.81], [6.37, 1.78, 12.21], [4.54, 5.43, 12.13], [6.83, 6.83, 12.51], [3.96, 0.36, 12.51], [1.8, 0.0, 13.05], [1.44, 2.16, 13.59], [2.16, 5.03, 13.59], [0.0, 4.5, 13.95], [3.6, 2.7, 13.95], [5.03, 5.03, 14.31], [5.76, 2.16, 14.31], [5.4, 0.0, 14.85], [3.24, 0.36, 15.39], [0.36, 6.83, 15.39], [2.7, 5.4, 15.75], [0.9, 1.8, 15.75], [3.24, 3.24, 16.11], [0.36, 3.96, 16.11], [5.4, 3.6, 16.65], [5.03, 5.76, 17.19], [5.76, 1.44, 17.19], [3.6, 0.9, 17.55], [0.0, 6.29, 17.55], [1.44, 1.44, 17.91], [2.16, 5.76, 17.91], [1.8, 3.6, 18.45], [6.83, 3.96, 18.99], [3.96, 3.24, 18.99], [6.29, 1.8, 19.35], [4.5, 5.4, 19.35], [6.83, 6.83, 19.71], [3.96, 0.36, 19.71], [1.8, 0.0, 20.25], [1.44, 2.16, 20.78], [2.16, 5.03, 20.78], [0.0, 4.5, 21.15], [3.6, 2.7, 21.15], [5.03, 5.03, 21.51], [5.76, 2.16, 21.51], [5.4, 0.0, 22.04], [3.24, 0.36, 22.58], [0.36, 6.83, 22.58], [2.7, 5.4, 22.94], [0.9, 1.8, 22.94], [3.24, 3.24, 23.3], [0.36, 3.96, 23.3], [5.4, 3.6, 23.84], [5.03, 5.76, 24.38], [5.76, 1.44, 24.38], [3.6, 0.89, 24.74], [-0.0, 6.3, 24.74], [1.45, 1.44, 25.08], [2.15, 5.75, 25.09], [1.8, 3.6, 25.66], [6.79, 3.96, 26.2], [3.97, 3.21, 26.22], [6.25, 1.81, 26.56], [4.53, 5.36, 26.54], [6.81, 6.87, 26.86], [4.0, 0.3, 26.87], [1.81, 7.15, 27.47], [1.32, 2.24, 27.92], [2.17, 4.97, 27.93], [7.2, 4.4, 28.32], [3.52, 2.83, 28.39], [5.06, 5.03, 28.75], [5.77, 2.13, 28.91], [5.37, 7.18, 29.02], [3.14, 0.64, 29.54], [0.39, 6.73, 29.55], [0.84, 1.63, 29.95], [-0.02, 5.69, 41.1], [4.85, 4.58, 41.15], [5.4, 0.28, 40.54], [6.53, 2.69, 40.44], [0.45, 0.28, 38.87], [6.5, 4.89, 38.89], [2.24, 5.62, 38.1], [4.76, 6.78, 38.08], [0.05, 5.65, 36.6], [4.78, 4.57, 36.59], [5.46, 0.26, 35.74], [6.58, 2.73, 35.77], [0.52, 0.31, 34.22], [6.5, 4.94, 34.3], [2.22, 5.61, 33.44], [4.66, 6.62, 33.47], [-0.0, 5.75, 32.03], [5.07, 4.25, 31.87], [5.24, 7.05, 31.1], [0.39, 3.75, 30.34], [3.58, 2.09, 41.1], [1.26, 0.98, 41.15], [1.8, 3.88, 40.54], [2.93, 6.29, 40.44], [4.04, 3.87, 38.87], [2.91, 1.3, 38.89], [5.84, 2.03, 38.1], [1.16, 3.18, 38.08], [3.65, 2.05, 36.6], [1.19, 0.97, 36.59], [1.85, 3.85, 35.71], [2.94, 6.35, 35.76], [4.07, 3.82, 34.26], [2.94, 1.39, 34.23], [5.97, 2.01, 33.42], [1.1, 3.24, 33.25], [3.97, 1.88, 31.95], [1.33, 1.03, 31.85], [2.87, 3.29, 30.27], [2.92, 5.65, 31.0]], "largest_force_eV_per_A": 0.053}, "notes_on_the_results": {"warnings": ["Alone, the slab of Sc₄C₃ has states deep in its gap, as a face that isn't fully reconstructed does. Its bare levels, the dipole and the work may therefore be far from a real surface's, and so may the line-up where the crystals hardly bond.", "The joined cell has rearranged, moving an atom of Pt in PtAl by 1.6 Å, and another search could end elsewhere.", "Alone, the slab of Sc₄C₃ has rearranged, moving an atom of C by 2.2 Å. Its bare levels are that slab's, and the work is measured against it.", "The method joins the film to the table's slab again only where under 0.5 J/m² of work is left, so this joined cell is the search's own, and may not be the lowest. A lower one would have a higher work, and could have another line-up and dipole.", "The comparison with measurements had each search's own bare slabs and joined cell, so it doesn't test a work that is found this way."], "why_null": "Values of work_of_separation_J_per_m2 that aren't known to be sound are left out."}, "run_times": ["structure search with the learned potential PET-MAD and D3 (131 atoms): 442 s on 16 vCPUs (Intel Xeon).", "r²SCAN+rVV10 potentials and edges of a bulk crystal in our DFT code (14 atoms): 11 s on 16 vCPUs (Intel Xeon).", "HSE06 band edges of a bulk crystal in our DFT code (14 atoms): 14 s on 16 vCPUs (AMD EPYC).", "r²SCAN+rVV10 relaxation of a slab in our DFT code, 3 runs (40 to 131 atoms): 41 to 242 s each on 16 vCPUs (AMD EPYC, Intel Xeon).", "r²SCAN+rVV10 single point of a slab in our DFT code (131 atoms): 285 s on 60 vCPUs (AMD EPYC).", "r²SCAN+rVV10 single point of a slab in our DFT code, 2 runs (40 to 91 atoms): 62 to 143 s each on 16 vCPUs (AMD EPYC).", "r²SCAN+rVV10 single point of the table's slab in our DFT code (91 atoms): 714 s on 16 vCPUs (Intel Xeon).", "HSE06 band edges of Sc₄C₃, at listed points and over the zone, in our DFT code (14 atoms): 19 s on 16 vCPUs (Intel Xeon)."]}